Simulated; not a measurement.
{"property": "energy of slip along a plane", "host": "ZnO", "host_structure": "wurtzite", "slip": "slip by 1/3[-1 2 -1 0] on (1 0 -1 0)", "condition": "+2% of biaxial strain", "series": ["The slip by 1/3[-1 2 -1 0] on (1 0 -1 0) in wurtzite ZnO, by biaxial strain"], "definition": "It's the generalised stacking-fault energy: the excess over the perfect crystal, for each unit of area, as the crystal above a plane slips on that below. Its highest value is the unstable fault energy, and isn't a dislocation's Peierls barrier. On the straight path the atoms and the cell relax only along the normal. Its second half mirrors its first. No atom relaxes along the vector, and the plane keeps its smallest cell, so a lower route may exist. Where the plane has unlike gaps between its layers of atoms, the curve is for one of them, which the structure shows. The strain lies in the fault's plane, and the crystal is free along the normal.", "method": "r²SCAN, with plane waves and PAW, in a leaning periodic cell of 32 atoms with no vacuum, and one slip plane in its 22 Å. The learned potential PET-MAD mapped 121 shifts, up to 1.1 Å to either side of the straight path, in the unstrained neutral crystal. It found no route over 4% lower, and r²SCAN's top fell by under 2% when it was shaken and freed sideways. The plane waves faded out smoothly about a cutoff of 540 eV, with Gaussian smearing of 0.05 eV, and energies are taken to zero width. It was relaxed on 8×5×1 k-points, and its energy is on 14×9×1. The DFT code's search for lower electronic states ran on each final structure, and included magnetic ones. HSE06, PBEsol and LDA repeated the highest points as single points on r²SCAN's structures, at 510, 510 and 510 eV. The structures were scaled by 0.999 for PBEsol and 0.986 for LDA, which brings the pure host to that functional's own volume. HSE06 took the coarser mesh, and its energies add r²SCAN's change from that to the finer one. There is no spin–orbit coupling, and no vibration or temperature. Neighbours are listed out to 2.40 Å, or to 1.22 times the nearest one's distance if that is more.", "known_errors": "The energy of slip hasn't been checked against measurements. Cells half as long again moved six curves' tops by 0.3% on average. A search on a wider grid, with about four times the points, found no lower unbroken path for any of 20 curves drawn at random. The effect of strain or of carriers hasn't been checked against measurements.", "geometry_r2SCAN": {"vector_in_the_printed_cells_ang": [-3.3, 0.0, 0.0], "its_length_ang": 3.3, "gap_between_the_atomic_planes_ang": 1.852}, "straight_path": {"highest_energy_mJ_per_m2": {"r2SCAN": 1288, "HSE06": 1341, "PBEsol": 1221, "LDA": 1303}, "agreement": "The methods agree on the sign. They span 120, or 9% of their mean size.", "its_share_of_the_vector": 0.5, "steepest_slope_r2SCAN_GPa": 13.33, "curve_r2SCAN": {"share_of_the_vector": [0.083, 0.167, 0.25, 0.333, 0.417, 0.5], "energy_mJ_per_m2": [57.5, 233, 525, 885, 1181, 1288], "restoring_stress_GPa": [4.21, 8.58, 12.38, 12.87, 7.69, 0.0], "expansion_along_the_normal_ang": [0.0, 0.0, 0.02, 0.05, 0.09, 0.12], "gap_on_the_mesh_eV": [1.57, 1.53, 1.48, 1.43, 1.39, 1.38], "shortest_distance_across_the_plane_ang": ["O–Zn 1.99", "O–Zn 2.02", "O–Zn 2.09", "O–Zn 2.22", "O–Zn 2.42", "Zn–O 2.61"]}, "at_the_highest_point_r2SCAN": {"on_the_coarser_mesh_mJ_per_m2": 1288, "nearest_inequivalent_atoms": [{"element": "Zn", "height_ang": -3.74, "neighbours_ang": "1 O at 1.975, 2 O at 1.980, 1 O at 1.991", "bader_charge_e": 1.29}, {"element": "O", "height_ang": -3.72, "neighbours_ang": "3 Zn at 1.985, 1 Zn at 1.991", "bader_charge_e": -1.29}, {"element": "O", "height_ang": -1.88, "neighbours_ang": "1 Zn at 1.975, 3 Zn at 1.991", "bader_charge_e": -1.27}, {"element": "Zn", "height_ang": -1.85, "neighbours_ang": "2 O at 1.990, 2 O at 2.005", "bader_charge_e": 1.26}, {"element": "Zn", "height_ang": -0.99, "neighbours_ang": "3 O at 1.991", "bader_charge_e": 1.28}, {"element": "O", "height_ang": -0.92, "neighbours_ang": "1 Zn at 1.992, 2 Zn at 2.005", "bader_charge_e": -1.27}], "cell_ang": [[3.3, 0.0, 0.0], [0.0, 5.316, 0.0], [-1.65, 0.0, 22.024]], "atoms_ang": ["Zn 0.000 5.310 0.873", "O 0.000 3.318 0.878", "O 1.650 0.660 1.746", "Zn 1.650 2.652 1.750", "Zn 1.650 5.310 3.613", "O 1.650 3.318 3.615", "O 0.000 0.660 4.488", "Zn 0.000 2.652 4.485", "Zn 0.000 5.310 6.358", "O 0.000 3.318 6.349", "O 1.650 0.660 7.235", "Zn 1.650 2.652 7.216", "Zn 1.650 5.310 9.108", "O 1.650 3.318 9.075", "O 0.000 0.660 10.031", "Zn 0.000 2.652 9.965", "Zn 1.650 5.310 11.944", "O 1.650 3.318 11.878", "O 0.000 0.660 12.834", "Zn 0.000 2.652 12.801", "Zn 0.000 5.310 14.693", "O 0.000 3.318 14.674", "O 1.650 0.660 15.560", "Zn 1.650 2.652 15.551", "Zn 1.650 5.310 17.423", "O 1.650 3.318 17.420", "O 0.000 0.660 18.294", "Zn 0.000 2.652 18.295", "Zn 0.000 5.310 20.159", "O 0.000 3.318 20.163", "O 1.650 0.660 21.031", "Zn 1.650 2.652 21.036"]}}, "perfect_crystal_r2SCAN": {"space_group": "P6_3mc (186)", "unstrained_cell_to_which_the_indices_refer": {"a_ang": 3.236, "b_ang": 3.236, "c_ang": 5.212, "alpha": 90.0, "beta": 90.0, "gamma": 120.0}, "bulk_modulus_at_fixed_shape_and_sites_GPa": 150, "unstrained_gap_eV": 1.26, "stress_xx_yy_zz_GPa_tension_positive": [3.5, 4.3, 0.0], "atoms": [{"element": "Zn", "neighbours_ang": "3 O at 1.982, 1 O at 1.991", "bader_charge_e": 1.29}, {"element": "O", "neighbours_ang": "3 Zn at 1.982, 1 Zn at 1.991", "bader_charge_e": -1.29}]}, "run_times": ["r²SCAN relaxation of the perfect crystal, in the DFT code (4 atoms): 13 s on 8 vCPUs (AMD EPYC).", "a search of paths of slip on the learned potential PET-MAD (20 atoms): 27 s on 16 vCPUs (AMD EPYC).", "r²SCAN single points of the perfect crystal, in the DFT code (32 atoms): 456 s on 8 vCPUs (Intel Xeon).", "r²SCAN relaxations and single points along a slip, in the DFT code, 7 runs (32 atoms): 74 to 197 s each on 16 vCPUs (AMD EPYC, Intel Xeon, Intel Xeon 6975P-C).", "HSE06 single points on r²SCAN's structures, in the DFT code (32 atoms): 269 s on 16 vCPUs (AMD EPYC).", "PBEsol search for the perfect crystal's volume, in the DFT code (4 atoms): 4 s on 8 vCPUs (AMD EPYC).", "PBEsol single points on r²SCAN's structures, in the DFT code (32 atoms): 166 s on 16 vCPUs (AMD EPYC 9755).", "LDA search for the perfect crystal's volume, in the DFT code (4 atoms): 6 s on 8 vCPUs (AMD EPYC).", "LDA single points on r²SCAN's structures, in the DFT code (32 atoms): 87 s on 16 vCPUs (Intel Xeon)."]}